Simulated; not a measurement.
{"subject": "Diffusion of O along the coincidence interface of Ir(111) with TiN(001)", "series": ["Solutes and the host's own atoms diffusing along the coincidence interface of Ir(111) with TiN(001), in which the moving element changes", "Diffusion of O along interfaces of Ir (fcc), in which the liner or cap changes"], "method": "Plane-wave PAW r²SCAN, at a cutoff of 570 eV, with no spin–orbit coupling, zero-point energy, tunnelling or entropy. The periodic cell has 184 sites and one defect, 9.8 Å from its images. Its size is fixed, as are the atoms at its second interface, 13.5 Å away through the Ir and 8.8 Å on the other side. The perfect crystal's cell has 108 sites, and meshes that are about as dense. A learned potential proposed the defect's forms and the hops between them, some of several atoms at once, from 4.5 Å into the Ir, where heights are negative, to 1.0 Å beyond the interface. The guest wasn't tried on the sites of the TiN or inside that, where it may lie lower. An optimiser of ours then relaxed on r²SCAN's forces the forms that might be lowest, and the forms and saddles of the lowest routes, aiming at 0.03 eV/Å, on 4 k-points and with a Gaussian smearing of 0.25 eV. Those runs had no spin. Hops in which atoms pass from site to site in a ring round the cell were left out. Each relaxed hop was traced from end to end, in steps that move no atom by more than about 1 Å, so a short one may have no points but its ends and its top. No frequencies were calculated. Each energy is a single point on 25 k-points, with a search for lower electronic states, extrapolated from a smearing of 0.15 eV. There the program solves a few k-points and interpolates to the rest, and the search's trials take a coarser mesh. The other methods are such single points on r²SCAN's deciding structures, on 25 k-points, scaled to their own volume of Ir: PBEsol (510 eV, lengths × 0.9959) and RPBE (510 eV, lengths × 1.011). Lengths, charges and moments are r²SCAN's. A route is a chain of hops that carries O on without end, at least partly along the named direction, and its migration barrier is its highest point over that defect's lowest form. Each activation energy counts from the lowest state in its own cell, so where the interface binds the mover it can have a higher one than the crystal and still carry more. An activation energy adds the cost of forming that defect from the lowest state of O in the same cell, with the host's atoms taken from or given to the perfect crystal. O was made to travel only as an interstitial.", "known_errors": "In random cases without a gap, a second search, twice as hard and on another potential, changed the easiest direction's value by 0.03 eV on average (2% of the mean value), and by over 0.1 eV in 4 of 32, and the other direction's by 0.02 eV on average (1% of the mean value), and by over 0.1 eV in 3 of 32. In tests, mostly of metals' grain boundaries, a new search in a cell of about twice the area changed the easiest direction's value by 0.15 eV on average (8% of the mean value), and by over 0.1 eV in 7 of 12, and the other direction's by 0.13 eV on average (6% of the mean value), and by over 0.1 eV in 3 of 11. One ordered boundary or interface at 0 K isn't a real one, which is more disordered and has many routes.", "lab_check": "This sort missed its lab check, of activation energies along wires' interfaces. Differences between liners or caps were off by 0.39 eV, or 128% of their measured size. Real liners and caps are often amorphous, and ours are crystals.", "clean_interface": {"method": "r²SCAN", "surface_cells_of_wire_and_partner": [16, 11], "angle_between_their_shortest_lattice_vectors_deg": 4.3, "wire_strain_percent": 0, "partner_principal_strains_percent": [3.6, 0.3], "wire_thickness_A": 13.5, "partner_thickness_A": 8.8, "wire_atoms_in_a_full_layer": 16, "wire_atoms_added_at_the_interface": 0, "wires_outer_layers": [{"atoms": 16, "spacing_from_the_partners_first_layer_A": 2.41}], "pairs_across_the_interface": {"Ir-N": {"shortest_A": 2.13, "within_2.54_A": {"pairs_per_nm2": 3.9, "mean_A": 2.17}}, "Ir-Ti": {"shortest_A": 2.52, "within_3.61_A": {"pairs_per_nm2": 42.0, "mean_A": 2.97}}}, "work_of_separation_J_m2": 2.15, "work_of_parting_one_layer_within_the_wire_J_m2": 4.03, "found_by": "learned potentials' searches over translations and the number of the wire's atoms, with the lowest forms relaxed in r²SCAN. The orientation and termination were chosen, and the interface was kept sharp."}, "in_the_perfect_crystal": [{"defect": "O on a site", "searched": {"PET-MAD": {"starts": 5, "forms": 1}, "r²SCAN": {"forms": 1}}, "forms": [{"form": "A", "O": {"neighbours_A": {"Ir": [1.98, 1.98, 1.98]}, "next_atom_beyond_those_A": 2.99, "Voronoi_volume_A3": 13.6, "from_the_nearest_Ir_site_A": 1.2, "Bader_charge_e": -0.85}, "over_the_lowest_form_eV": {"r²SCAN": 0.0}}], "lowest_form_over_the_lowest_state_of_O_here_eV": {"r²SCAN": 0.0, "PBEsol": 0.0, "RPBE": 0.0}}, {"defect": "O as an interstitial", "searched": {"PET-MAD": {"starts": 23, "forms": 2, "paths": 8}, "r²SCAN": {"forms": 2, "paths": 2}}, "forms": [{"form": "A", "O": {"neighbours_A": {"Ir": [1.94, 1.94, 1.94, 1.94]}, "next_atom_beyond_those_A": 3.19, "Voronoi_volume_A3": 10.7, "Bader_charge_e": -0.95}, "over_the_lowest_form_eV": {"r²SCAN": 0.0}}, {"form": "B", "O": {"neighbours_A": {"Ir": [1.91, 1.92, 2.1, 2.11, 2.46, 2.48]}, "next_atom_beyond_those_A": 2.92, "Voronoi_volume_A3": 9.6, "Bader_charge_e": -0.93}, "over_the_lowest_form_eV": {"r²SCAN": 2.51}}], "lowest_form_over_the_lowest_state_of_O_here_eV": {"r²SCAN": 0.3, "PBEsol": 0.3, "RPBE": 0.42}, "main_hops": [{"hop": 1, "between_forms": ["A", "B"], "atoms_that_move_A": [["O", 1.28]], "O_at_the_top": {"neighbours_A": {"Ir": [1.91, 1.91, 1.91]}, "next_atom_beyond_those_A": 2.51, "Voronoi_volume_A3": 9.9, "Bader_charge_e": -0.94}, "top_over_its_two_ends_eV": {"r²SCAN": [2.56, 0.05]}, "top_over_the_lowest_form_eV": {"r²SCAN": 2.56}}], "lowest_route_in_any_direction": {"hops_in_a_repeat": 2, "repeat_A": 2.72, "highest_hop": 1, "migration_barrier_eV": {"r²SCAN": 2.56, "PBEsol": 2.35, "RPBE": 2.21}}}], "at_the_interface": [{"defect": "O on a site", "searched": {"PET-MAD": {"starts": 48, "forms": 34}, "r²SCAN": {"forms": 2}}, "forms": [{"form": "A", "O": {"height_A": -0.47, "neighbours_A": {"Ti": [1.93, 2.17], "Ir": [2.04, 2.06], "N": [2.47, 2.51]}, "next_atom_beyond_those_A": 3.1, "Voronoi_volume_A3": 12.4, "from_the_nearest_Ir_site_A": 1.35, "Bader_charge_e": -1.03}, "over_the_lowest_form_eV": {"r²SCAN": 0.0}}], "lowest_form_over_the_lowest_state_of_O_here_eV": {"r²SCAN": 0.0, "PBEsol": 0.0, "RPBE": 0.0}}, {"defect": "O as an interstitial", "searched": {"PET-MAD": {"starts": 224, "forms": 116, "paths": 855}, "r²SCAN": {"forms": 10, "paths": 10, "further_tops_looked_at": 8}}, "forms": [{"form": "A", "O": {"height_A": -0.35, "neighbours_A": {"Ti": [1.93], "Ir": [1.97, 2.01, 2.04]}, "next_atom_beyond_those_A": 2.43, "Voronoi_volume_A3": 10.1, "Bader_charge_e": -1.02}, "over_the_lowest_form_eV": {"r²SCAN": 0.0}}, {"form": "B", "O": {"height_A": 0.11, "neighbours_A": {"Ti": [1.92, 1.98], "Ir": [2.01, 2.04], "N": [2.34, 2.37]}, "next_atom_beyond_those_A": 2.75, "Voronoi_volume_A3": 9.4, "Bader_charge_e": -1.06}, "over_the_lowest_form_eV": {"r²SCAN": 0.03}}, {"form": "C", "O": {"height_A": -0.37, "neighbours_A": {"Ti": [1.89], "Ir": [2.0, 2.01, 2.01]}, "next_atom_beyond_those_A": 2.51, "Voronoi_volume_A3": 9.9, "Bader_charge_e": -1.04}, "over_the_lowest_form_eV": {"r²SCAN": 0.09}}, {"form": "D", "O": {"height_A": -0.38, "neighbours_A": {"Ti": [1.91], "Ir": [1.98, 2.02, 2.02]}, "next_atom_beyond_those_A": 2.47, "Voronoi_volume_A3": 10.2, "Bader_charge_e": -1.03}, "over_the_lowest_form_eV": {"r²SCAN": 0.1}}, {"form": "E", "O": {"height_A": -0.35, "neighbours_A": {"Ti": [1.95], "Ir": [1.97, 2.0, 2.03]}, "next_atom_beyond_those_A": 2.4, "Voronoi_volume_A3": 9.9, "Bader_charge_e": -1.01}, "over_the_lowest_form_eV": {"r²SCAN": 0.21}}, {"form": "F", "O": {"height_A": 0.09, "neighbours_A": {"Ti": [1.93, 1.96], "Ir": [1.98, 2.08], "N": [2.27, 2.42]}, "next_atom_beyond_those_A": 2.67, "Voronoi_volume_A3": 9.4, "Bader_charge_e": -1.05}, "over_the_lowest_form_eV": {"r²SCAN": 0.39}}, {"form": "G", "O": {"height_A": 0.35, "neighbours_A": {"Ti": [1.8, 1.94], "Ir": [1.91], "N": [2.23, 2.32]}, "next_atom_beyond_those_A": 2.77, "Voronoi_volume_A3": 10.1, "Bader_charge_e": -1.05}, "over_the_lowest_form_eV": {"r²SCAN": 0.67}}, {"form": "H", "O": {"height_A": 0.36, "neighbours_A": {"Ti": [1.86, 1.92], "Ir": [1.88], "N": [2.18, 2.27]}, "next_atom_beyond_those_A": 3.15, "Voronoi_volume_A3": 10.4, "Bader_charge_e": -1.05}, "over_the_lowest_form_eV": {"r²SCAN": 0.76}}], "lowest_form_over_the_lowest_state_of_O_here_eV": {"r²SCAN": 0.27, "PBEsol": 0.09, "RPBE": 0.2}, "main_hops": [{"hop": 1, "between_forms": ["F", "H"], "atoms_that_move_A": [["O", 1.63]], "O_at_the_top": {"height_A": 0.34, "neighbours_A": {"Ti": [1.83, 2.08], "Ir": [1.96], "N": [2.14]}, "next_atom_beyond_those_A": 2.54, "Voronoi_volume_A3": 10.1, "Bader_charge_e": -1.09}, "top_over_its_two_ends_eV": {"r²SCAN": [0.78, 0.42]}, "top_over_the_lowest_form_eV": {"r²SCAN": 1.17}}, {"hop": 2, "between_forms": ["A", "B"], "atoms_that_move_A": [["O", 2.12]], "O_at_the_top": {"height_A": -0.14, "neighbours_A": {"Ti": [1.83], "Ir": [1.93, 1.99], "N": [2.21]}, "next_atom_beyond_those_A": 2.52, "Voronoi_volume_A3": 10.0, "Bader_charge_e": -1.01}, "top_over_its_two_ends_eV": {"r²SCAN": [1.22, 1.19]}, "top_over_the_lowest_form_eV": {"r²SCAN": 1.22}}, {"hop": 3, "between_forms": ["D", "H"], "atoms_that_move_A": [["O", 1.71]], "O_at_the_top": {"height_A": 0.14, "neighbours_A": {"Ti": [1.87, 2.08], "Ir": [1.92, 2.28], "N": [2.16, 2.44]}, "next_atom_beyond_those_A": 2.74, "Voronoi_volume_A3": 9.7, "Bader_charge_e": -1.04}, "top_over_its_two_ends_eV": {"r²SCAN": [1.25, 0.59]}, "top_over_the_lowest_form_eV": {"r²SCAN": 1.35}}, {"hop": 4, "between_forms": ["E", "G"], "atoms_that_move_A": [["O", 2.0]], "O_at_the_top": {"height_A": -0.22, "neighbours_A": {"Ir": [1.9, 2.03, 2.37], "Ti": [1.91], "N": [2.16]}, "next_atom_beyond_those_A": 2.79, "Voronoi_volume_A3": 10.0, "Bader_charge_e": -0.99}, "top_over_its_two_ends_eV": {"r²SCAN": [1.37, 0.91]}, "top_over_the_lowest_form_eV": {"r²SCAN": 1.58}}], "lowest_route_along_[-101]": {"hops_in_a_repeat": 10, "repeat_A": {"[-101]": 2.72, "[1-21]": 9.42}, "highest_hop": 4, "migration_barrier_eV": {"r²SCAN": 1.58, "PBEsol": 1.56, "RPBE": 1.43}}, "lowest_route_along_[1-21]": {"hops_in_a_repeat": 10, "repeat_A": {"[-101]": 2.72, "[1-21]": 9.42}, "highest_hop": 4, "migration_barrier_eV": {"r²SCAN": 1.58, "PBEsol": 1.56, "RPBE": 1.43}}}], "result": {"in the perfect crystal": {"carried_in_r²SCAN_by": "O as an interstitial", "activation_energy_eV": {"r²SCAN": 2.86, "PBEsol": 2.65, "RPBE": 2.63}}, "along [-101]": {"carried_in_r²SCAN_by": "O as an interstitial", "activation_energy_eV": {"r²SCAN": 1.85, "PBEsol": 1.65, "RPBE": 1.63}}, "along [1-21]": {"carried_in_r²SCAN_by": "O as an interstitial", "activation_energy_eV": {"r²SCAN": 1.85, "PBEsol": 1.65, "RPBE": 1.63}}, "segregation_energy_eV_negative_if_bound": {"r²SCAN": -2.58, "PBEsol": -2.69, "RPBE": -2.44}, "easiest_top_over_the_lowest_state_in_the_perfect_crystal_eV": {"r²SCAN": -0.73, "PBEsol": -1.04, "RPBE": -0.81}, "easiest_direction_less_the_perfect_crystal_eV": {"r²SCAN": -1.01, "PBEsol": -1.0, "RPBE": -1.0}, "agreement": "The methods agree on the sign. In r²SCAN, PBEsol and RPBE the activation energy is lower along the interface. They span 0.01 eV, or 1% of the largest.", "with_the_segregation_energy_counted": {"about": "That difference plus the segregation energy is the change in the activation energy of the flux of O, while it's dilute and in equilibrium with the perfect crystal. A strongly bound one soon fills its sites, and then gains less.", "easiest_direction_less_the_perfect_crystal_eV": {"r²SCAN": -3.59, "PBEsol": -3.69, "RPBE": -3.44}, "agreement": "The methods agree on the sign. In r²SCAN, PBEsol and RPBE that flux has a lower activation energy along the interface. They span 0.25 eV, or 7% of the largest."}, "log10_rates": {"about": "The common logarithm of (kT/h) exp(−E/kT), per second, with that activation energy as E. The prefactor is assumed, and entropies and correlation are left out, so it may be off by a few powers of ten.", "at_100_C": {"easiest direction": {"r²SCAN": -12.1, "PBEsol": -9.4, "RPBE": -9.1, "spread": 3.0}, "perfect crystal": {"r²SCAN": -25.7, "PBEsol": -22.9, "RPBE": -22.6, "spread": 3.1}}, "at_400_C": {"easiest direction": {"r²SCAN": -0.7, "PBEsol": 0.8, "RPBE": 0.9, "spread": 1.6}, "perfect crystal": {"r²SCAN": -8.3, "PBEsol": -6.7, "RPBE": -6.5, "spread": 1.8}}}}, "structures": {"of": "O as an interstitial, at the interface, relaxed in r²SCAN", "cell_A": [[-2.7187, 9.4178, 0.0], [-10.8748, 0.0, 0.0], [0.2571, 1.3973, 22.3014]], "interface_at_z_A": 11.15, "symbols": "Ir Ir Ir Ir Ir Ir Ir Ir Ir Ir Ir Ir Ir Ir Ir Ir Ti N Ti N Ti N Ti N Ti N Ti N Ti N Ti N Ti N Ti N Ti N Ir Ir Ir Ir Ir Ir Ir Ir Ir Ir Ir Ir Ir Ir Ir Ir Ir Ir Ir Ir Ir Ir Ir Ir Ir Ir Ir Ir Ir Ir Ir Ir Ir Ir Ir Ir Ir Ir Ir Ir Ir Ir Ir Ir Ir Ir Ir Ir Ir Ir Ir Ir Ir Ir Ir Ir Ir Ir Ir Ir Ir Ir Ir Ir Ir Ir Ir Ir Ir Ir Ir Ir Ir Ir Ir Ir Ir Ir Ir Ir N N N N N N N N N N N Ti Ti Ti Ti Ti Ti Ti Ti Ti Ti Ti Ti N Ti N Ti N Ti N Ti N Ti N Ti N Ti N Ti N Ti N Ti N Ti N Ti N Ti N Ti N Ti N Ti N Ti N Ti N Ti N Ti N Ti N O", "lowest_form_A": [[5.64, -7.23, 20.87], [4.22, -4.86, 20.9], [2.88, -2.5, 21.18], [1.54, -0.16, 21.24], [8.39, -7.2, 21.12], [6.99, -4.83, 21.12], [5.62, -2.49, 21.13], [4.29, -0.17, 20.91], [11.13, -7.21, 20.89], [9.7, -4.83, 20.84], [8.35, -2.45, 20.89], [7.03, -0.14, 21.14], [2.91, -7.22, 21.27], [12.44, -4.86, 21.28], [11.09, -2.5, 21.24], [9.74, -0.16, 21.19], [8.0, -3.96, 18.77], [10.11, -4.37, 18.76], [10.46, -2.0, 18.84], [1.76, -2.56, 18.61], [9.67, -6.52, 18.77], [11.78, -6.96, 18.81], [12.21, -4.51, 18.84], [3.54, -5.06, 18.79], [3.95, -3.01, 18.84], [5.96, -3.45, 18.52], [8.66, 0.41, 18.85], [10.9, -0.01, 18.61], [3.19, -7.45, 18.81], [5.22, -7.68, 18.72], [5.65, -5.52, 18.77], [7.66, -6.02, 18.47], [2.19, -0.53, 18.81], [4.23, -0.82, 18.7], [7.31, -8.08, 18.77], [6.63, 0.84, 18.51], [6.28, -1.28, 18.84], [8.4, -1.81, 18.75], [3.98, 0.0, 0.93], [5.33, -7.06, 0.94], [3.98, -4.7, 1.03], [2.64, -2.32, 1.08], [6.73, 0.05, 1.0], [8.09, -7.03, 0.97], [6.73, -4.69, 0.99], [5.35, -2.34, 1.0], [9.44, 0.01, 1.09], [10.78, -7.05, 1.03], [9.42, -4.68, 1.0], [8.08, -2.32, 1.04], [1.29, 0.03, 1.1], [2.66, -7.04, 1.12], [12.17, -4.7, 1.13], [10.81, -2.35, 1.13], [5.35, -0.76, 3.2], [6.71, -7.83, 3.19], [5.36, -5.48, 3.21], [4.01, -3.11, 3.26], [8.05, -0.76, 3.24], [9.41, -7.83, 3.22], [8.06, -5.47, 3.18], [6.71, -3.12, 3.2], [10.81, -0.77, 3.27], [12.15, -7.84, 3.26], [10.78, -5.49, 3.24], [9.41, -3.13, 3.25], [2.66, -0.76, 3.27], [4.02, -7.82, 3.28], [2.67, -5.47, 3.3], [1.31, -3.12, 3.29], [6.68, -1.54, 5.44], [8.04, -8.6, 5.45], [6.71, -6.25, 5.43], [5.35, -3.91, 5.48], [9.44, -1.56, 5.42], [10.78, -8.61, 5.42], [9.4, -6.25, 5.41], [8.05, -3.9, 5.44], [1.3, -1.55, 5.48], [2.66, -8.6, 5.46], [12.15, -6.25, 5.44], [10.8, -3.92, 5.41], [4.0, -1.55, 5.49], [5.37, -8.6, 5.51], [4.03, -6.25, 5.51], [2.66, -3.89, 5.51], [8.06, -2.31, 7.6], [6.69, 0.05, 7.6], [8.06, -7.02, 7.65], [6.71, -4.69, 7.67], [10.79, -2.35, 7.61], [9.44, 0.02, 7.61], [10.78, -7.04, 7.59], [9.43, -4.69, 7.59], [2.65, -2.32, 7.78], [1.28, 0.03, 7.67], [2.64, -7.04, 7.65], [12.16, -4.69, 7.63], [5.35, -2.34, 7.7], [4.0, 0.02, 7.76], [5.4, -7.03, 7.74], [4.02, -4.67, 7.8], [9.4, -3.14, 9.81], [8.03, -0.77, 9.8], [9.43, -7.85, 9.81], [8.11, -5.46, 9.83], [12.08, -3.16, 9.87], [10.74, -0.94, 9.78], [12.0, -7.73, 9.8], [10.79, -5.47, 9.82], [3.97, -3.13, 10.23], [2.58, -0.78, 10.12], [4.15, -7.76, 9.84], [2.59, -5.5, 9.86], [6.74, -3.11, 9.85], [5.37, -0.77, 9.9], [6.78, -7.86, 10.23], [5.38, -5.46, 10.24], [3.84, -3.02, 12.37], [6.37, -1.37, 12.52], [5.55, -5.58, 12.38], [8.07, -3.9, 12.56], [10.5, -2.19, 12.6], [7.25, -8.13, 12.32], [9.8, -6.4, 12.55], [12.22, -4.71, 12.61], [8.79, 0.3, 12.56], [3.05, -7.16, 12.64], [2.09, -0.46, 12.32], [1.7, -2.57, 12.31], [4.21, -0.88, 12.26], [3.42, -5.15, 12.27], [5.97, -3.44, 12.28], [8.44, -1.85, 12.09], [5.11, -7.7, 12.31], [7.74, -6.07, 12.27], [10.15, -4.27, 12.11], [6.82, 0.65, 12.24], [11.88, -6.68, 12.21], [10.8, -0.1, 12.52], [3.84, -3.02, 14.48], [5.94, -3.46, 14.45], [6.31, -1.32, 14.48], [8.42, -1.76, 14.58], [5.54, -5.57, 14.47], [7.67, -6.02, 14.43], [8.07, -3.9, 14.48], [10.15, -4.31, 14.6], [10.49, -2.18, 14.57], [1.74, -2.58, 14.49], [7.3, -8.15, 14.42], [6.68, 0.83, 14.43], [9.82, -6.46, 14.47], [11.86, -6.87, 14.58], [12.24, -4.68, 14.57], [3.46, -5.12, 14.55], [8.77, 0.4, 14.53], [10.88, -0.02, 14.54], [3.06, -7.25, 14.55], [5.19, -7.72, 14.47], [2.13, -0.46, 14.51], [4.21, -0.87, 14.43], [5.94, -3.4, 16.58], [8.05, -3.88, 16.64], [8.4, -1.75, 16.67], [10.5, -2.17, 16.7], [7.67, -6.04, 16.54], [9.78, -6.44, 16.64], [10.14, -4.29, 16.7], [12.25, -4.74, 16.73], [1.78, -2.54, 16.62], [3.85, -3.0, 16.62], [6.68, 0.78, 16.58], [8.77, 0.39, 16.68], [11.86, -6.86, 16.75], [3.09, -7.27, 16.71], [3.46, -5.16, 16.7], [5.56, -5.58, 16.59], [10.87, -0.02, 16.62], [2.13, -0.43, 16.63], [5.2, -7.73, 16.59], [7.29, -8.15, 16.56], [4.22, -0.84, 16.57], [6.31, -1.31, 16.64], [13.48, -8.67, 10.8]], "top_of_the_easiest_route_A": [[5.64, -7.23, 20.87], [4.22, -4.86, 20.9], [2.88, -2.5, 21.18], [1.54, -0.16, 21.24], [8.39, -7.2, 21.12], [6.99, -4.83, 21.12], [5.62, -2.49, 21.13], [4.29, -0.17, 20.91], [11.13, -7.21, 20.89], [9.7, -4.83, 20.84], [8.35, -2.45, 20.89], [7.03, -0.14, 21.14], [2.91, -7.22, 21.27], [12.44, -4.86, 21.28], [11.09, -2.5, 21.24], [9.74, -0.16, 21.19], [8.0, -3.96, 18.77], [10.11, -4.37, 18.76], [10.46, -2.0, 18.84], [1.76, -2.56, 18.61], [9.67, -6.52, 18.77], [11.78, -6.96, 18.81], [12.21, -4.51, 18.84], [3.54, -5.06, 18.79], [3.95, -3.01, 18.84], [5.96, -3.45, 18.52], [8.66, 0.41, 18.85], [10.9, -0.01, 18.61], [3.19, -7.45, 18.81], [5.22, -7.68, 18.72], [5.65, -5.52, 18.77], [7.66, -6.02, 18.47], [2.19, -0.53, 18.81], [4.23, -0.82, 18.7], [7.31, -8.08, 18.77], [6.63, 0.84, 18.51], [6.28, -1.28, 18.84], [8.4, -1.81, 18.75], [4.02, 0.0, 0.94], [5.37, -7.06, 0.95], [4.02, -4.7, 1.03], [2.68, -2.32, 1.07], [6.77, 0.06, 0.98], [8.13, -7.02, 0.97], [6.77, -4.68, 0.98], [5.39, -2.34, 1.01], [9.47, 0.01, 1.08], [10.82, -7.05, 1.03], [9.45, -4.68, 1.01], [8.11, -2.31, 1.04], [1.33, 0.04, 1.09], [2.7, -7.03, 1.1], [12.2, -4.7, 1.13], [10.84, -2.35, 1.12], [5.41, -0.75, 3.19], [6.78, -7.82, 3.2], [5.42, -5.47, 3.21], [4.07, -3.11, 3.25], [8.11, -0.76, 3.24], [9.47, -7.82, 3.21], [8.11, -5.47, 3.2], [6.76, -3.11, 3.21], [10.86, -0.76, 3.26], [12.21, -7.83, 3.24], [10.83, -5.48, 3.25], [9.46, -3.13, 3.25], [2.72, -0.75, 3.25], [4.08, -7.81, 3.27], [2.72, -5.47, 3.28], [1.36, -3.12, 3.28], [6.77, -1.54, 5.45], [8.13, -8.6, 5.46], [6.78, -6.25, 5.48], [5.43, -3.9, 5.49], [9.5, -1.55, 5.42], [10.85, -8.6, 5.42], [9.48, -6.25, 5.44], [8.12, -3.9, 5.45], [1.37, -1.53, 5.45], [2.72, -8.6, 5.44], [12.23, -6.26, 5.42], [10.87, -3.9, 5.42], [4.1, -1.54, 5.46], [5.45, -8.6, 5.48], [4.1, -6.24, 5.48], [2.74, -3.89, 5.48], [8.16, -2.31, 7.62], [6.8, 0.06, 7.62], [8.15, -7.03, 7.69], [6.8, -4.7, 7.7], [10.88, -2.33, 7.61], [9.53, 0.02, 7.6], [10.89, -7.03, 7.6], [9.52, -4.67, 7.61], [2.76, -2.29, 7.63], [1.37, 0.05, 7.63], [2.74, -7.03, 7.61], [12.24, -4.71, 7.6], [5.44, -2.35, 7.73], [4.09, 0.03, 7.72], [5.48, -7.03, 7.79], [4.12, -4.68, 7.76], [9.48, -3.14, 9.85], [8.16, -0.76, 9.82], [9.58, -7.82, 9.84], [8.24, -5.46, 9.86], [12.47, -3.22, 9.67], [10.86, -0.68, 9.81], [12.29, -7.82, 9.8], [10.91, -5.45, 9.82], [4.2, -3.07, 10.26], [2.77, -0.74, 9.91], [4.09, -7.84, 9.87], [2.71, -5.53, 9.86], [6.86, -3.1, 9.86], [5.49, -0.73, 9.89], [6.88, -7.83, 10.2], [5.47, -5.49, 10.25], [3.76, -3.03, 12.37], [6.3, -1.37, 12.54], [5.5, -5.59, 12.38], [7.99, -3.92, 12.58], [10.23, -2.2, 12.74], [7.22, -8.15, 12.32], [9.73, -6.42, 12.57], [12.16, -4.7, 12.59], [8.74, 0.44, 12.55], [2.98, -7.25, 12.58], [2.05, -0.46, 12.44], [1.66, -2.6, 12.45], [4.17, -0.9, 12.24], [3.36, -5.18, 12.3], [5.92, -3.45, 12.3], [8.36, -1.88, 12.16], [5.11, -7.78, 12.27], [7.65, -6.05, 12.28], [10.03, -4.36, 12.18], [6.72, 0.7, 12.26], [11.79, -6.76, 12.09], [10.73, 0.17, 12.36], [3.83, -3.02, 14.5], [5.9, -3.46, 14.46], [6.29, -1.3, 14.48], [8.34, -1.73, 14.61], [5.5, -5.6, 14.46], [7.63, -6.03, 14.44], [8.01, -3.92, 14.52], [10.1, -4.33, 14.6], [10.45, -2.12, 14.55], [1.7, -2.59, 14.51], [7.26, -8.16, 14.44], [6.64, 0.83, 14.44], [9.78, -6.47, 14.49], [11.82, -6.86, 14.6], [12.19, -4.72, 14.56], [3.42, -5.14, 14.53], [8.73, 0.43, 14.52], [10.83, -0.0, 14.5], [3.03, -7.28, 14.56], [5.15, -7.72, 14.47], [2.08, -0.44, 14.49], [4.17, -0.88, 14.45], [5.9, -3.39, 16.58], [8.03, -3.88, 16.64], [8.38, -1.75, 16.68], [10.47, -2.17, 16.71], [7.64, -6.04, 16.55], [9.76, -6.45, 16.64], [10.13, -4.3, 16.7], [12.23, -4.74, 16.73], [1.77, -2.55, 16.61], [3.83, -3.0, 16.62], [6.65, 0.79, 16.59], [8.75, 0.39, 16.68], [11.85, -6.86, 16.76], [3.07, -7.28, 16.71], [3.44, -5.18, 16.68], [5.54, -5.59, 16.58], [10.85, 0.01, 16.63], [2.11, -0.43, 16.64], [5.19, -7.74, 16.59], [7.27, -8.15, 16.58], [4.2, -0.84, 16.58], [6.29, -1.31, 16.64], [0.54, -2.28, 10.93]]}, "run_times": ["search for forms and paths on the learned potential PET-MAD, 13 runs (108 to 185 atoms): 2 to 3,806 s each on 8 vCPUs (AMD EPYC, Intel Xeon).", "search for forms and paths on the learned potential PET-MAD (185 atoms): 12,630 s on 16 vCPUs (AMD EPYC).", "r²SCAN relaxations of forms, paths and saddles in the DFT code, 22 runs (184 to 185 atoms): 647 to 4,467 s each on 16 vCPUs (AMD EPYC, AMD EPYC 9755, Intel Xeon, Intel Xeon 6975P-C).", "r²SCAN single point, with a search for lower electronic states, in the DFT code, 16 runs (109 to 185 atoms): 42 to 71 s each on one H100.", "PBEsol stresses of the perfect crystal, for its lattice, in the DFT code (1 atoms): 5 s on 16 vCPUs (AMD EPYC).", "PBEsol single point, with a search for lower electronic states, in the DFT code, 5 runs (108 to 185 atoms): 28 to 38 s each on one H100.", "RPBE stresses of the perfect crystal, for its lattice, in the DFT code (1 atoms): 5 s on 16 vCPUs (AMD EPYC).", "RPBE single point, with a search for lower electronic states, in the DFT code, 5 runs (108 to 185 atoms): 30 to 40 s each on one H100.", "r²SCAN single point, with a search for lower electronic states, in the DFT code, 2 runs (108 to 184 atoms): 49 to 58 s each on one H200.", "PBEsol single point, with a search for lower electronic states, in the DFT code, 3 runs (109 to 184 atoms): 147 to 718 s each on 16 vCPUs (AMD EPYC, AMD EPYC 9755, Intel Xeon).", "RPBE single point, with a search for lower electronic states, in the DFT code, 3 runs (109 to 184 atoms): 209 to 1,986 s each on 16 vCPUs (AMD EPYC 9755, Intel Xeon).", "r²SCAN relaxations of forms, paths and saddles in the DFT code, 5 runs (108 to 109 atoms): 278 to 2,405 s each on 8 vCPUs (AMD EPYC, Intel Xeon).", "r²SCAN single point, with a search for lower electronic states, in the DFT code (108 atoms): 643 s on 16 vCPUs (Intel Xeon 6975P-C).", "PBEsol single point, with a search for lower electronic states, in the DFT code (108 atoms): 22 s on one H200.", "RPBE single point, with a search for lower electronic states, in the DFT code (108 atoms): 22 s on one H200."]}